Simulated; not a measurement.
{"formula": "Eu(OH)At", "space_group": "Pnma", "property": "magnetic ground state among collinear orders", "method": {"name": "r²SCAN", "program": "dft", "known_error": "On compounds whose moments are Eu's in our tests, it told rightly whether a magnet has a net moment or is an antiferromagnet in 40 of 65, gave a net moment to 25 of the 51 antiferromagnets, and gave moments to all 6 that have no magnetic order."}, "notes": ["The moments are spins alone, and a site's is that within a sphere whose radius is about 0.4 of its atom's shortest bond.", "The values with spin–orbit coupling rest on a further run, with no atom moved and the spins started along c. All the others leave it out.", "Nearly all the compounds of At from which the hull is built are copies of like elements' compounds, so a missing competing phase is likelier than usual.", "r²SCAN can make the volume of a compound of divalent Eu 5% too small. Spin–orbit coupling, left out unless a result names it, is strong in At. In our r²SCAN tests it raised four astatides' formation energies by 0.2 eV per At atom, lowered KAtF₄'s by as much, and narrowed the astatides' gaps by up to 0.9 eV.", "r²SCAN puts europium's filled 4f states too high, so the real gap may be much wider than r²SCAN's.", "The ground state's two gaps alone don't show whether spin–orbit coupling has inverted the bands.", "With spin–orbit coupling a gap in r²SCAN is usually too narrow, unless the bands are inverted, so it needn't be nearer the real one than the gap without."], "caution": "Some of these results are doubtful; see the notes after them.", "values": {"magnetic_order": "ferromagnetic", "kind_of_order_is_decided_in_this_method": true, "net_moment_μB_per_formula_unit": 7.0, "magnetisation_T": 0.89, "site_moments_μB": {"Eu": 6.74}, "with_spin_orbit": {"sizes_of_spin_moments_μB": {"Eu": 6.71}, "net_spin_moment_μB_per_formula_unit": 6.98}, "without_it_on_the_same_k_points": {"sizes_of_spin_moments_μB": {"Eu": 6.74}, "net_spin_moment_μB_per_formula_unit": 7.0}, "list_of_orders": [{"order": "parallel spins", "energy_meV_per_magnetic_atom": 0}, {"order": "spins opposed in none of the Eu–Eu pairs at 3.87 Å, none at 4.25 Å and half at 5.47 Å", "energy_meV_per_magnetic_atom": 1.9}, {"order": "spins opposed in half of the Eu–Eu pairs at 3.87 Å, none at 4.25 Å and half at 5.47 Å", "energy_meV_per_magnetic_atom": 2.4}, {"order": "spins opposed in none of the Eu–Eu pairs at 3.87 Å, none at 4.25 Å and all at 5.47 Å", "energy_meV_per_magnetic_atom": 2.7}, {"order": "spins opposed in all of the Eu–Eu pairs at 3.87 Å, none at 4.25 Å and half at 5.47 Å", "energy_meV_per_magnetic_atom": 3.1}]}, "structure": {"cell": {"a": 7.865, "b": 4.252, "c": 10.94}, "sites": [["Eu", "4c", 0.1762, 0.25, 0.0765], ["O", "4c", 0.3718, 0.25, 0.4684], ["H", "4c", 0.2934, 0.25, 0.4004], ["At", "4c", 0.4731, 0.25, 0.8205]], "relaxed_in": "r²SCAN", "starting_structure": "a guess, made by putting other elements into another crystal's structure, with its cell estimated from like compounds, by learned potentials and a fit to DFT's volumes"}, "ground_state": {"method": "r²SCAN", "program": "dft", "energy_above_hull_meV_per_atom": 0}, "notes_on_the_results": {"notes": ["By their coarse meshes of k-points, the list's energies can be several meV off.", "This is the lowest state found from ten collinear starts. The list's distances and energies, per Eu, are from rougher runs with fewer k-points, on the structure relaxed from parallel spins. With the full k-points, and relaxed only where that promised a gain, the best other state lies 1.9 meV per Eu higher. The list leaves out further states, from +2.9 up."]}}